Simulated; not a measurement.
{"formula": "FrKHfO3", "space_group": "Cmcm", "property": "effective masses", "method": {"name": "r²SCAN without spin–orbit coupling or phonons, as the bare bands' conductivity masses, averaged over each edge's carriers at 300 K", "program": "The DFT code and BoltzTraP2 26.3.1", "known_error": "In our tests against HSE06 with spin–orbit coupling, r²SCAN's mean masses were 8% off for the electrons of 12 semiconductors and 13% off for the holes of nine, which were mostly too light."}, "notes": ["A carrier's mass is the harmonic mean over directions.", "The distance to the next band is the least at one k-point, among the states within 0.1 eV of the edge.", "Spin–orbit coupling on its heavy atoms can change the masses markedly.", "Coordinates of k are in the reciprocal axes of the conventional cell.", "The remaining notes are on the crystal's structure and ground state.", "Nearly all the compounds of Fr from which the hull is built are copies of like elements' compounds, so a missing competing phase is likelier than usual.", "The gap in r²SCAN is typically 20 to 30% too narrow, by our tests."], "structure": {"cell": {"a": 6.527, "b": 12.503, "c": 5.966}, "sites": [["Fr", "4c", 0, 0.2377, 0.25], ["K", "4c", 0, 0.9182, 0.25], ["Hf", "4c", 0, 0.5488, 0.25], ["O", "4c", 0, 0.7015, 0.25], ["O", "8e", 0.298, 0, 0]], "relaxed_in": "r²SCAN", "starting_structure": "a guess, made by putting other elements into another crystal's structure, with its cell estimated from like compounds, by learned potentials and a fit to DFT's volumes"}, "values": {"electron_mass_mₑ": 0.4, "electron_masses_by_direction_mₑ": {"along b": 0.35, "along a": 0.42, "along c": 0.44}, "electron_density_of_states_mass_mₑ": 0.39, "effective_density_of_conduction_states_at_300_K_per_cm3": 6.2e+18, "conduction_bottom_at": "Γ", "distance_to_the_next_conduction_band_eV": 1.42, "hole_mass_mₑ": 2.2, "hole_masses_by_direction_mₑ": {"along c": 0.84, "along b": 11, "along a": 12}, "hole_density_of_states_mass_mₑ": 3.6, "effective_density_of_valence_states_at_300_K_per_cm3": 1.7e+20, "valence_top_at": "zone-boundary point k = (0, 1, 0)", "distance_to_the_next_valence_band_eV": 0.09}, "ground_state": {"method": "r²SCAN", "program": "dft", "energy_above_hull_meV_per_atom": 0, "magnetic_order": "none"}, "notes_on_the_results": {"notes": ["The remaining notes are on the crystal's structure and ground state.", "The crystal's relaxation began in space group C2/c with 12 atoms in the primitive cell, and ended within 0.03 Å of the higher symmetry of space group Cmcm."]}, "run_times": {"this_property": ["r²SCAN single point with band energies, 5 runs (12 atoms, 45 k-points): from 12 s (bands at 74 k-points) to 42 s (bands at 320 k-points) on 16 vCPUs (Intel Xeon), summing to 2.5 min.", "BoltzTraP2, band interpolation and Boltzmann transport (12 atoms, 7 bands, 584 irreducible k-points): 12 s on 4 vCPUs (AMD EPYC).", "Together these used 41 vCPU-minutes."]}}